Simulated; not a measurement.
{"formula": "Gd6UO12", "space_group": "R-3", "property": "Bader charges", "method": {"name": "r²SCAN, with Bader's analysis of the density", "program": "our DFT code", "known_error": "In our tests on over 100 crystals, our DFT code's and VASP's mean charges of an element differed by 0.01 e in the median, and by about 0.3 e at most, in perchlorates, where our DFT code's match a calculation with all the electrons."}, "notes": ["Sites are numbered by element in the order of the structure's list, and are given only where an element's atoms differ by 0.05 e or more.", "A Bader charge is not an oxidation state: in a salt it's usually smaller, and in an alloy it also counts how the atoms share the space.", "Our own script averages the atoms' charges, and gives any maximum of the density on a bond between two like atoms of a non-metal or metalloid to those atoms.", "The values leave out spin–orbit coupling.", "The remaining notes are on the crystal's structure and ground state.", "The gap in r²SCAN is typically 20 to 30% too narrow, by our tests.", "With spin–orbit coupling a gap in r²SCAN is usually too narrow, so it needn't be nearer the real one than the gap without.", "r²SCAN can choose the wrong magnetic order, or give one to a crystal that really has none."], "values": {"mean_charges_e": {"Gd": 2.15, "U": 2.96, "O": -1.32}, "charges_of_unlike_sites_e": {"O1": -1.39, "O2": -1.25}, "mean_basin_volumes_Å3": {"Gd": 14.7, "U": 14.5, "O": 14.7}}, "structure": {"cell": {"a": 10.075, "c": 9.522}, "sites": [["Gd", "18f", 0.0399, 0.2524, 0.6427], ["U", "3a", 0, 0, 0], ["O", "18f", 0.0321, 0.2217, 0.3991], ["O", "18f", 0.0378, 0.1947, 0.8889]], "relaxed_in": "r²SCAN", "starting_structure": "a guess, made by putting other elements into another crystal's structure, and relaxing or resizing it with learned potentials"}, "ground_state": {"method": "r²SCAN", "program": "our DFT code", "energy_above_hull_meV_per_atom": 0, "magnetic_order": "antiferromagnetic"}, "run_times": {"this_property": ["Our DFT code, r²SCAN single point with Bader charges (19 atoms, 160 k-points, spin-polarised): 64 s on 16 vCPUs (Intel Xeon)."]}}